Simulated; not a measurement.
{"formula": "Ca3In2Ge4", "space_group": "C2/m", "property": "plasma frequency and Fermi velocity", "method": {"name": "r²SCAN", "program": "The DFT code and BoltzTraP2 26.3.1", "known_error": "In our tests on 28 metals, its plasma frequencies missed the measured ones by 13% in the median and were mostly too high, most of all in the magnets Fe and FeSn, at 1.7 and 2.6 times the measured."}, "notes": ["BoltzTraP2 interpolated the bands from 5545 irreducible k-points. The sums over the Fermi surface are at 300 K, without spin–orbit coupling. The plasma frequency is Drude's, unscreened. All electrons are taken to have one mean free path λ, which isn't calculated. Correlations that make electrons heavier are left out."], "values": {"plasma_frequency_eV": 1.55, "rms_fermi_velocity_1e5_m_per_s": 4.28, "resistivity_times_mean_free_path_1e-16_ohm_m2": 96.8, "lowest_plasma_frequency_eV": 0.65, "highest_plasma_frequency_eV": 2.27, "resistivity_times_mean_free_path_along_best_axis_1e-16_ohm_m2": 52.4, "resistivity_times_mean_free_path_along_worst_axis_1e-16_ohm_m2": 380}, "structure": {"cell": {"a": 12.534, "b": 4.171, "c": 9.086, "beta": 112.75}, "sites": [["Ca", "2a", 0, 0, 0], ["Ca", "4i", 0.3926, 0, 0.3097], ["In", "4i", 0.3009, 0, 0.6609], ["Ge", "4i", 0.0834, 0, 0.3896], ["Ge", "4i", 0.2959, 0, 0.9608]], "relaxed_in": "r²SCAN", "starting_structure": "a guess, made by putting other elements into a known structure and scaling its cell"}, "ground_state": {"method": "r²SCAN", "program": "dft", "energy_above_hull_meV_per_atom": 72, "magnetic_order": "none"}, "notes_on_the_results": {"notes": ["The plasma frequency is 2.27 eV at 16° from [10−1], 1.27 along b and 0.65 at 3° from [101], with a root mean square of 1.55. On their own k-mesh, these sums have 0.12 states per eV and atom at the Fermi level.", "The resistivity times λ is 52.4 × 10⁻¹⁶ Ω m² at 15° from [10−1], 108 along b and 380 at 4° from [101], with a harmonic mean of 96.8."]}, "run_times": {"this_property": ["r²SCAN single point with band energies, 10 runs (9 atoms, 240 k-points): from 11 s (bands at 320 k-points) to 62 s (bands at 2,772 k-points) on 16 vCPUs (AMD EPYC), summing to 4.8 min.", "BoltzTraP2, band interpolation and Boltzmann transport, 4 runs (9 atoms, 5 bands): from 3 s (111 irreducible k-points) to 15 s (2,018 irreducible k-points) on 4 vCPUs (Intel Xeon), summing to 25 s.", "BoltzTraP2, band interpolation and Boltzmann transport (9 atoms, 5 bands, 5,545 irreducible k-points): 68 s on 32 vCPUs (Intel Xeon).", "Together these used 1.9 vCPU-hours."]}}